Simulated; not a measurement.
{"formula": "Zr2Pt3Si4", "space_group": "Cmce", "property": "Bader charges", "method": {"name": "r²SCAN, with Bader's analysis of the density", "program": "our DFT code", "known_error": "In our tests on over 100 crystals, our DFT code's and VASP's mean charges of an element differed by 0.01 e in the median, and by about 0.3 e at most, in perchlorates, where our DFT code's match a calculation with all the electrons."}, "notes": ["Sites are numbered by element in the order of the structure's list, and are given only where an element's atoms differ by 0.05 e or more.", "A Bader charge is not an oxidation state: in a salt it's usually smaller, and in an alloy it also counts how the atoms share the space.", "Our own script averages the atoms' charges, and gives any maximum of the density on a bond between two like atoms of a non-metal or metalloid to those atoms.", "Electrons between the atoms, as in an electride, count as an atom's unless the density has a maximum there.", "The values leave out spin–orbit coupling."], "structure": {"cell": {"a": 5.467, "b": 14.323, "c": 7.184}, "sites": [["Zr", "8f", 0, 0.098, 0.4055], ["Pt", "4a", 0, 0, 0], ["Pt", "8e", 0.25, 0.2711, 0.25], ["Si", "8e", 0.25, 0.439, 0.25], ["Si", "8f", 0, 0.1782, 0.028]], "relaxed_in": "r²SCAN", "starting_structure": "a guess, made by putting other elements into another crystal's structure, and relaxing or resizing it with learned potentials"}, "values": {"mean_charges_e": {"Zr": 1.52, "Pt": -1.68, "Si": 0.5}, "charges_of_unlike_sites_e": {"Pt1": -1.98, "Pt2": -1.52, "Si1": 0.35, "Si2": 0.65}, "mean_basin_volumes_Å3": {"Zr": 14.2, "Pt": 20.9, "Si": 12.4}}, "ground_state": {"method": "r²SCAN", "program": "our DFT code", "energy_above_hull_meV_per_atom": 79, "magnetic_order": "none"}, "run_times": {"this_property": ["Our DFT code, r²SCAN single point with Bader charges (18 atoms, 320 k-points): 26 s on 16 vCPUs (Intel Xeon)."]}}